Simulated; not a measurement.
{"formula": "Fe4P6ON12", "space_group": "I-43m", "property": "a calculation that gave no result", "of": {"calculation": "the dielectric response"}, "method": {"name": "the dielectric response, for the crystal as relaxed in r²SCAN", "program": "dft"}, "notes": ["Perturbation theory here doesn't take r²SCAN with spin. So this calculation moves atoms for the vibrations and the Born charges, and takes the electronic permittivity from HSE06, or failing that from PBEsol. It also repeats the whole in PBEsol, for comparison.", "The remaining notes are on the crystal's structure and ground state.", "r²SCAN can choose the wrong magnetic order, or give one to a crystal that really has none."], "caution": "The crystal's structure or ground state is in some doubt; see the notes after the results.", "structure": {"cell": {"a": 8.055}, "sites": [["Fe", "8c", 0.1458, 0.1458, 0.1458], ["P", "12d", 0.25, 0.5, 0], ["O", "2a", 0, 0, 0], ["N", "24g", 0.1381, 0.1381, 0.4028]], "relaxed_in": "r²SCAN", "starting_structure": "a guess, made by putting other elements into another crystal's structure, and relaxing or resizing it with learned potentials"}, "ground_state": {"method": "r²SCAN", "program": "dft", "energy_above_hull_meV_per_atom": 0, "magnetic_order": "ferrimagnetic"}, "notes_on_the_results": {"notes": ["The electrons settled in another state.", "The remaining notes are on the crystal's structure and ground state.", "Its opposed Fe moments are equal, as in an antiferromagnet, and it counts as ferrimagnetic only because the cell that was calculated lacks the symmetry that relates their sites in the structure that is given.", "A distortion to a lower symmetry strains the crystal by up to 0.2% and shifts atoms by up to 0.05 Å, which is averaged out in the structure that is given.", "Without a U, the gap in r²SCAN of a compound with moments on an open d shell can be several times too narrow."]}, "run_times": {"this_calculation": ["r²SCAN finite-difference Γ-point phonons with their ground state (23 atoms, 90 k-points, spin-polarised): 2.5 h on 16 vCPUs (Intel Xeon)."]}}